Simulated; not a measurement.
{"formula": "Cs2KYAs2", "space_group": "Ibam", "property": "effective masses", "method": {"name": "r²SCAN+rVV10 without spin–orbit coupling or phonons, as the bare bands' conductivity masses, averaged over each edge's carriers at 300 K", "program": "The DFT code and BoltzTraP2 26.3.1", "known_error": "In our tests against HSE06 with spin–orbit coupling, r²SCAN's mean masses were 8% off for the electrons of 12 semiconductors and 13% off for the holes of nine, which were mostly too light."}, "notes": ["A carrier's mass is the harmonic mean over directions.", "The distance to the next band is the least at one k-point, among the states within 0.1 eV of the edge.", "Coordinates of k are in the reciprocal axes of the conventional cell.", "The remaining notes are on the crystal's structure and ground state.", "The gap in r²SCAN+rVV10 is typically 20 to 30% too narrow, by our tests."], "values": {"electron_mass_mₑ": 0.4, "electron_masses_by_direction_mₑ": {"along c": 0.31, "along a": 0.39, "along b": 0.56}, "electron_density_of_states_mass_mₑ": 0.47, "effective_density_of_conduction_states_at_300_K_per_cm3": 8e+18, "conduction_bottom_at": "Γ", "distance_to_the_next_conduction_band_eV": 0.0, "hole_mass_mₑ": 1.3, "hole_masses_by_direction_mₑ": {"along c": 0.53, "along a": 2.4, "along b": 21}, "hole_density_of_states_mass_mₑ": 2.4, "effective_density_of_valence_states_at_300_K_per_cm3": 9.4e+19, "valence_top_at": "zone-boundary point k = (0, 1, 0)", "distance_to_the_next_valence_band_eV": 0.14}, "structure": {"cell": {"a": 7.695, "b": 16.24, "c": 7.34}, "sites": [["Cs", "8j", 0.222, 0.1841, 0], ["K", "4a", 0, 0, 0.25], ["Y", "4b", 0.5, 0, 0.25], ["As", "8j", 0.2002, 0.4064, 0]], "relaxed_in": "r²SCAN+rVV10", "starting_structure": "a guess, made by putting other elements into another crystal's structure, and relaxing or resizing it with learned potentials"}, "ground_state": {"method": "r²SCAN+rVV10", "program": "dft", "energy_above_hull_meV_per_atom": 0, "magnetic_order": "none"}, "run_times": {"this_property": ["r²SCAN+rVV10 single point with band energies, 6 runs (12 atoms, 3×3×3 k-mesh): from 8 s (bands at 30 k-points) to 21 s (bands at 320 k-points) on 16 vCPUs (AMD EPYC), summing to 81 s.", "r²SCAN+rVV10 single point with band energies (12 atoms, 3×3×3 k-mesh, bands at 1 k-point): 9 s on 4 vCPUs (Intel Xeon).", "BoltzTraP2, band interpolation and Boltzmann transport (12 atoms, 7 bands, 452 irreducible k-points): 9 s on 4 vCPUs (Intel Xeon).", "Together these used 23 vCPU-minutes."]}}